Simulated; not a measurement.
{"property": "local vibrational modes of a defect", "host": "zinc-blende GaP", "formula": "GaP", "defect": "a vacancy of Ga paired with an interstitial H", "symbol": "v_Ga–H_i", "charge": "-2", "space_group_of_the_host": "F-43m", "series": ["Local modes of an interstitial H paired with another defect, in zinc-blende GaP", "Local modes of v_Ga–H_i in zinc-blende GaP, by charge", "Local modes of v_Ga–H_i(-2) across hosts"], "method": "Every value is calculated by DFT, and not measured, in the plane-wave PAW program VASP 6.6.1, and is in the meta-GGA r²SCAN unless it's under another method's name. The cell has 64 sites, on the lattice of r²SCAN in our DFT code, with a shifted 2×2×2 k-mesh, a cutoff of 500 eV and the PAW files Ga_d_GW, H_GW and P_GW. Its charge has a uniform background, and its forces no correction for that. Each run began with a rough one in PBEsol, from neutral atoms, whose mismatch in charge can set off a BRMIX warning there. The form and spin that it starts from were the lowest at this charge in HSE06, in a search of many sites, shapes and spins in our DFT code, on an earlier build, in which this charge is stable for some Fermi levels. That leaves out states whose carrier spreads into the host's bands. Such a search misses a lower form in about 4% of cases. r²SCAN relaxed that start, and moved the light atom (H#1) by ±0.02 Å along three axes. The other force constants began as the perfect supercell's in r²SCAN, with guessed springs for new bonds. Those that a local mode needs were then calculated, by further moves along it, until at least 95% of it lay along calculated moves. That analysis is by our own code. To compare methods, r²SCAN, the screened hybrid HSE06 and the GGAs PBEsol and RPBE were each set to relax the defect in a cell of 64 sites with one k-point, and to move it there along the highest of those modes, up to three (only the highest of a degenerate set), allowing for a small change in their shape. All keep that one lattice. Each method's own would change its values. A stretch's anharmonic levels solve Schrödinger's equation on r²SCAN's curve along that mode alone. That leaves out its coupling to bends, rotation and the neighbours' own motion, which matters most for H between two atoms or in a strong hydrogen bond. There is no dispersion term, spin–orbit coupling, temperature or zero-point expansion of the lattice.", "lab_check": "For modes of H, r²SCAN passed a check against 43 measured lines, mostly stretches, in Si, Ge, III–V and II–VI compounds and oxides. Taking the anharmonic fundamental where one is given, it was 3.3% off on average and 12% at worst, and its changes between defects in one host were 15% off, with the right sign in all 61 that were over 3%. Ten of those stretches have only a harmonic value, which was 5% too high on average. With the same anharmonic shifts, HSE06 was about 4% off (mostly too high), PBEsol 6% (mostly too low) and RPBE 3%. Over both H and heavier atoms, 45 isotope shifts were 4.6% off. Most of the measured lines were read in abstracts, reviews and tables, and no mode in a gap of the host's bands was among them.", "known_error": "No larger cell was tried in this host. In silicon, a cell of this size with this k-mesh mostly gave wavenumbers up to 3% lower than one of 216 sites, and another structure for H beside Pt or Ag. Harder PAW files at 950 eV changed 115 defects' modes by 0.5% on average and 7% at most. Moving every atom changed three defects' by at most 0.2%. A mode near a band's edge can count as local in one cell and not in another, and one can be missed if it's weakly localised, above all in a gap, or if it lies mostly on a displaced neighbour. Under 1,000 cm⁻¹ HSE06's values, which come from its forces, are now and then rough. ", "definitions": "A local mode here lies outside the perfect crystal's phonon bands (over 1% above their top, or in a gap and 2.5% clear of them), and has at least 30% of its kinetic energy on the light atoms and their neighbours. The defect's other atoms may have modes of their own, which are given apart, and only where they were calculated and lie over 2% above the bands. The point group is that of the atoms within about 3 Å of the defect, to 0.05 Å. Modes that it makes degenerate are given as one, at their mean, since the cell's shape and its k-points can split them, and can lower the point group too. Wavenumbers are harmonic unless they're called anharmonic, and are for each element's commonest isotope. Whether a mode shows in infrared absorption or Raman scattering isn't calculated. A light atom's force constants and own wavenumbers are with every other atom held, along its three principal axes, and aren't lines of a spectrum. Its quartiles are those of the wavenumbers among which its kinetic energy along that axis is shared once all atoms move. Inside the host's bands these are rough, since they rest mostly on the perfect crystal's force constants, and are no sharp lines. A small v is a vacancy.", "structure_in_r²SCAN": {"shape": "One H lies between the sites, with 1 P at 1.42 Å. A 4-fold site of Ga is empty, 1.08 Å from the H.", "point_group": "C3v", "atoms_Å": {"H#1": "0.000 0.000 0.000", "P#2": "-0.816 -0.820 0.819", "Ga#3": "0.662 -2.123 2.121", "Ga#4": "-2.120 0.657 2.123", "Ga#5": "-2.120 -2.124 -0.659"}, "largest_force_left_eV/Å": 0.008}, "electrons_in_r²SCAN": {"net_spin_μB": 0, "least_gap_within_one_spin_at_the_k_point_eV": 1.91, "energies_of_other_net_spins_above_it_unrelaxed_with_64_sites_and_one_k_point_eV": {"2 μB": 1.95}}, "top_of_the_host's_phonon_bands_in_r²SCAN": "398 cm⁻¹, from the force constants of a perfect cell of 216 sites. Those lack the long-range field of the longest longitudinal optical waves, which may lie higher, or in a gap. Without that field a gap among the optical bands can also close, and a mode in it then isn't listed.", "local_modes": [{"r²SCAN_wavenumber_cm⁻¹": 2334, "degeneracy": 1, "lies": "487% above the host's phonon bands", "motion": "It mainly stretches P#2–H#1.", "shares_of_its_kinetic_energy": {"H#1": 0.97, "P#2": 0.03}, "moves_for_a_longest_of_1": {"H#1": "0.58 0.58 -0.58"}, "changes_of_bonds_with_those_moves": {"H#1–P#2": 1.03}, "direction_of_H#1's_move": "0° from a ⟨111⟩ direction", "isotopes_in_r²SCAN": [{"change": "D in place of H at H#1", "wavenumber_cm⁻¹": 1677, "shift_cm⁻¹": -657.5, "ratio_of_H's_to_D's": 1.392}], "anharmonic_in_r²SCAN": {"fundamental_cm⁻¹": 2209, "change_from_the_harmonic_%": -5.4, "first_overtone_cm⁻¹": 4284, "fundamental_with_D_cm⁻¹": 1613, "ratio_of_H's_to_D's": 1.37, "change_in_P#2–H#1_in_Å_and_energy_in_eV": ["-0.310 1.669", "-0.155 0.311", "0.000 0.000", "0.155 0.177", "0.310 0.539", "0.464 0.918", "0.619 1.230"]}, "by_method_with_64_sites_and_one_k_point_cm⁻¹": {"r²SCAN": 2345, "HSE06": 2351, "PBEsol": 2173, "RPBE": 2273}, "methods'_range_as_%_of_their_mean": 7.8}, {"r²SCAN_wavenumber_cm⁻¹": 599, "degeneracy": 2, "split_in_this_cell_into_cm⁻¹": [601, 598], "lies": "51% above the host's phonon bands", "motion": "H#1 moves across its bond to P#2: a bend, or wag.", "shares_of_its_kinetic_energy": {"H#1": 0.91, "P#2": 0.07}, "isotopes_in_r²SCAN": [{"change": "D in place of H at H#1", "wavenumber_cm⁻¹": 455, "shift_cm⁻¹": -144.5, "ratio_of_H's_to_D's": 1.318}], "by_method_with_64_sites_and_one_k_point_cm⁻¹": {"r²SCAN": 634, "HSE06": 652, "PBEsol": 600, "RPBE": 606}, "methods'_range_as_%_of_their_mean": 8.4}, {"r²SCAN_wavenumber_cm⁻¹": 268, "degeneracy": 1, "lies": "in the gap between the host's phonon bands, from 255 to 329 cm⁻¹", "motion": "It's mostly a motion of other atoms, with under a tenth of its kinetic energy on H#1.", "shares_of_its_kinetic_energy": {"P#2": 0.45, "Ga#3": 0.12, "Ga#5": 0.11, "Ga#4": 0.11}, "moves_for_a_longest_of_1": {"H#1": "-0.57 -0.56 0.58", "P#2": "-0.58 -0.58 0.58", "Ga#3": "-0.13 0.23 -0.22", "Ga#4": "0.21 -0.14 -0.21", "Ga#5": "0.21 0.22 0.14"}, "by_method_with_64_sites_and_one_k_point_cm⁻¹": {"r²SCAN": 267, "HSE06": 271, "PBEsol": 257, "RPBE": 264}, "methods'_range_as_%_of_their_mean": 5.1}], "light_atoms_in_r²SCAN": [{"atom": "H#1", "neighbours_Å": {"P#2": 1.417}, "principal_axes": [{"axis": "-0.58 -0.58 0.58", "force_constant_eV/Å²": 19.6, "own_wavenumber_cm⁻¹": 2298, "quartiles_cm⁻¹": [2330, 2330, 2330]}, {"axis": "-0.14 0.77 0.63", "force_constant_eV/Å²": 1.25, "own_wavenumber_cm⁻¹": 581, "quartiles_cm⁻¹": [600, 600, 600]}, {"axis": "-0.80 0.28 -0.52", "force_constant_eV/Å²": 1.24, "own_wavenumber_cm⁻¹": 577, "quartiles_cm⁻¹": [600, 600, 600]}], "harmonic_zero_point_energy_saved_by_D_meV": 62}], "bonds_by_method_with_64_sites_and_one_k_point_Å": {"H#1–P#2": {"r²SCAN": 1.416, "HSE06": 1.417, "PBEsol": 1.443, "RPBE": 1.426}}, "host_crystal": {"primitive_cell_Å": ["2.7260 -2.7260 0.0000", "-2.7260 0.0000 -2.7260", "2.7260 2.7260 0.0000"], "supercell_matrices": {"64 sites": [[-2, -4, -2], [-2, 0, 2], [-2, 0, -2]]}}, "run_times": ["r²SCAN relaxation, force constants and local modes, in VASP, in the small cell, on a 2×2×2 k-mesh (64 atoms): 4,955 s on 32 vCPUs (AMD EPYC).", "r²SCAN relaxation and displacements, in VASP, in the small cell (64 atoms): 1,158 s on 16 vCPUs (AMD EPYC).", "HSE06 relaxation and displacements, in VASP, in the small cell (64 atoms): 2,095 s on 32 vCPUs (AMD EPYC).", "PBEsol relaxation and displacements, in VASP, in the small cell (64 atoms): 318 s on 16 vCPUs (AMD EPYC).", "RPBE relaxation and displacements, in VASP, in the small cell (64 atoms): 392 s on 16 vCPUs (AMD EPYC).", "r²SCAN single point at another spin, in VASP, in the small cell (64 atoms): 176 s on 16 vCPUs (AMD EPYC)."]}